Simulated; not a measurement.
{"formula": "La2Zr3Sn4", "space_group": "P2_1/c", "property": "orbital make-up of the electronic states", "method": {"name": "r²SCAN, with Löwdin's projections of the states", "program": "our DFT code", "known_error": "In our tests on 61 crystals, our DFT code and VASP agreed within 0.05 eV on a centre and 1 point on a share nine times in ten, but another choice of orbitals often changes a share by 10 to 60% of itself, and typically moves a centre by 0.1 eV, or by 0.3 for an early metal's d and 0.7 for a metal's p."}, "notes": ["Our DFT code projects the states on free atoms' orbitals, made orthogonal by Löwdin's method, and our own script averages over energy, so counts and shares are approximate.", "A shell's centre is the mean energy of the middle 80% of its filled states, over all its element's atoms, and its marks are the means around their 10% and 90% points. Its count includes its share of the bonds, so a formally empty shell has one too.", "Energies are from the Fermi level, and states are counted down to −12 eV, or −17 for La 5d, Zr 4d, Sn 5s and Sn 5p. A shell may have gaps between its marks, so its centre is a mean and needn't be a level. Weight in a distant band can pull a mark far out, and the centre too.", "Densities of states are of both spins, and are converged to about 5%, except beside narrow peaks and in dips. Those at the Fermi level are averaged over about 0.1 eV, so beside a steep edge they take in its tail.", "The rest of the states lies in shells that aren't named, such as most elements' outer s, or in no orbital, as between the atoms. Most metals' empty p shells aren't projected on, so their neighbours' counts and shares take in part of that weight.", "The d shell of La is wide enough to take in part of the neighbours' states, so its weight in the filled states and at the Fermi level can be too high.", "The f shell of La is empty in the free atom, so its count is mixed in from other states, and its weight in the filled states and at the Fermi level depends much on the projection.", "These states are calculated without spin–orbit coupling, which would split Sn 5p."], "caution": "The crystal's structure or ground state is in some doubt; see the notes after the results.", "values": {"filled_shells": {"La 5d": {"electrons_per_atom": 2.3, "centre_eV": -1.92, "lower_mark_eV": -6.3, "upper_mark_eV": -0.3}, "La 4f": {"electrons_per_atom": 0.1, "centre_eV": -1.38, "lower_mark_eV": -4.2, "upper_mark_eV": -0.2}, "Zr 4d": {"electrons_per_atom": 3.0, "centre_eV": -1.52, "lower_mark_eV": -4.7, "upper_mark_eV": -0.3}, "Sn 5s": {"electrons_per_atom": 1.3, "centre_eV": -7.45, "lower_mark_eV": -8.6, "upper_mark_eV": -5.5}, "Sn 5p": {"electrons_per_atom": 2.9, "centre_eV": -2.21, "lower_mark_eV": -4.2, "upper_mark_eV": -1.0}}, "states_at_the_fermi_level_per_eV_per_atom": 0.68, "mean_states_per_eV_per_atom_in_ranges_from_the_fermi_level": {"−1.5 to 0 eV": 0.75, "−0.3 to 0 eV": 0.63, "0 to 0.3 eV": 0.69, "0 to 1.5 eV": 0.63}, "shares_at_the_fermi_level_percent": {"Zr 4d": 57, "La 5d": 27, "Sn 5p": 8, "La 4f": 2, "Sn 5s": 1, "the rest": 5}, "states_at_the_fermi_level_per_eV_per_atom_of_its_element": {"La 5d": 0.83, "La 4f": 0.069, "Zr 4d": 1.15, "Sn 5s": 0.008, "Sn 5p": 0.13}}, "structure": {"cell": {"a": 8.02, "b": 8.011, "c": 7.894, "beta": 110}, "sites": [["La", "4e", 0.3133, 0.1688, 0.4416], ["Zr", "2a", 0, 0, 0], ["Zr", "4e", 0.2444, 0.6675, 0.2521], ["Sn", "4e", 0.0053, 0.1356, 0.6386], ["Sn", "4e", 0.4108, 0.5434, 0.6415]], "relaxed_in": "r²SCAN", "starting_structure": "a guess, made by putting other elements into another crystal's structure, and relaxing or resizing it with learned potentials"}, "ground_state": {"method": "r²SCAN", "program": "our DFT code", "energy_above_hull_meV_per_atom": 0, "magnetic_order": "ferromagnetic"}, "notes_on_the_results": {"notes": ["Within 1.5 eV of the Fermi level the density of states, per eV and atom and averaged over about 0.1 eV, is highest (1.20) at the lower end of that range. Within 1.5 eV of the Fermi level it is lowest (0.42) at +0.85 eV.", "The remaining notes are on the crystal's structure and ground state.", "DFT often gives a metal weak moments that the real one lacks, so this one's may not be real."]}, "run_times": {"this_property": ["Our DFT code, r²SCAN single point with density of states (18 atoms, 5×5×5 k-mesh, 648-point k-mesh for the density of states, spin-polarised): 5.9 min on 16 vCPUs (AMD EPYC)."]}}